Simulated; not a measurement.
{"material": "R3m InGaZnO₄(11-20) on R-3 In₆WO₁₂(11-20)", "family": "junctions of semiconductors and insulators", "design": {"substrate": "In6WO12", "film": "InGaZnO4", "fit": 1}, "method": "One abrupt interface between two stoichiometric slabs in vacuum, at 0 K, with the film strained to the substrate. Indices are on the axes of each space group's standard setting. Each crystal was relaxed beforehand in r²SCAN+rVV10 in VASP. The learned potential PET-MAD ranked its faces and endings, and with D3 chose the arrangement, and but for magnetic metals and some other magnets set the film's thinning and inner displacements and each slab's far face, which DFT holds as they are. r²SCAN+rVV10 in our DFT code (PAW, 480 eV, dipole correction) relaxed up to 6 Å on each side of the interface, and the same atoms of each slab alone, for up to three pairs of endings. The values are those of the pair with the highest work of separation less the cost of its two cuts, which is the potential's less what the bare slabs gain in DFT. Band edges are those of the unstrained bulk crystals in HSE06, plus any spin–orbit shift from r²SCAN in VASP, lined up by the atoms' potentials in each slab's middle, and followed to the interface along any field there.", "check_against_measurements": {"summary": "The valence offsets were compared with published measurements on 103 pairs, whatever face was measured, and the conduction offsets on 40, many of them derived from measured gaps. They were 0.91 and 0.93 eV off (root mean square). Half of the valence offsets were within 0.38 eV, but 19 missed by over 1 eV, and the worst by 3.9 eV. Sorted afterwards, those with a face that is said to be made neutral by a partly filled plane, or with a warning of a field, did no better than predicting no change, and those with a gap of over 6 eV were about 1.2 eV off. The work and the dipole are unchecked. About a fifth of the library was added after this comparison: most of its magnets, ordered alloys and semimetals, every crystal of over 24 atoms, and those with Pr, Nd or a noble gas.", "properties": {"valence offset": {"bar": "missed, with a mean error in a change of 0.92 eV, against a bar of 0.35 and 1.76 for predicting no change", "least_change_taken_as_resolved": "0.95 eV"}, "conduction offset": {"bar": "missed, with a mean error in a change of 0.70 eV, against a bar of 0.35 and 1.42 for predicting no change", "least_change_taken_as_resolved": "0.95 eV"}}}, "known_limit": "Our DFT code often warns that a k-mesh, which is shifted off Γ, lacks the crystal's symmetry. For 107 bulk crystals with that warning, the HSE06 gaps were within 0.1 eV of VASP's. Its effect on the slabs is untested.", "warnings": ["InGaZnO₄ is a small ordered cell, which stands for a crystal whose mixed atoms are usually disordered. Its gap and band edges may differ from a random one's by a few tenths of an eV.", "Nothing tests how far the two crystals would react in time, or whether this interface could be grown. Other faces, endings or oxygen contents can give very different values."], "substrate": {"formula": "In6WO12", "space_group": "R-3", "lattice_lengths_A": [9.497, 9.497, 8.948], "face": "(11-20)", "cells_in_the_ending": 1, "outer_planes_before_relaxing": "InO, InO at 0.7 Å, InO₃ at 1.3 Å, O at 1.6 Å", "on_the_relaxed_bare_face": "each element's outermost atom lies at a depth of 0.0 Å for O, 0.3 Å for In and 1.8 Å for W", "hse06_gap_eV": 3.72, "r2scan_rvv10_gap_without_spin_orbit_coupling_eV": 2.7, "spin_orbit_coupling_included": true, "bare_ionisation_energy_eV": 6.9, "bare_electron_affinity_eV": 3.18}, "film": {"formula": "InGaZnO4", "space_group": "R3m", "lattice_lengths_A": [3.31, 3.31, 25.721], "face": "(11-20)", "cells_in_the_ending": 1, "outer_planes_before_relaxing": "InGaZnO₄, InGaZnO₄ at 1.7 Å", "on_the_relaxed_bare_face": "each element's outermost atom lies at a depth of 0.0 Å for O, 0.2 Å for In, 0.3 Å for Ga and 0.4 Å for Zn", "note": "The lattice lengths are the unstrained crystal's, and the bare levels the strained film's.", "hse06_gap_eV": 2.99, "r2scan_rvv10_gap_without_spin_orbit_coupling_eV": 1.71, "spin_orbit_coupling_included": true, "bare_ionisation_energy_eV": 7.13, "bare_electron_affinity_eV": 4.14}, "fit": "2 cells of InGaZnO₄(11-20) on 2 of In₆WO₁₂(11-20), with [1-10-1] along [0001], in 98.1 Å² and 306 atoms; the film is strained by +2.7% and −2.8% in the plane and +0.1% along its normal", "values": {"valence_offset_eV": 0.4, "conduction_offset_eV": -0.33, "work_of_separation_J_per_m2": 1.63, "shortest_distance_across_A": 1.87, "interface_dipole_eV": 0.62, "alignment": "straddling (type I), with the lower conduction edge in InGaZnO₄ and the higher valence edge in InGaZnO₄"}, "standard_errors": {}, "definitions": {"valence_offset_eV": "The film's valence edge less the substrate's.", "conduction_offset_eV": "The film's conduction edge less the substrate's.", "work_of_separation_J_per_m2": "The energy to part the interface into two relaxed slabs, with the film still strained.", "shortest_distance_across_A": "The shortest distance between an atom of the substrate and one of the film.", "interface_dipole_eV": "How far joining raises the film's levels against the substrate's, from where a common vacuum level puts them."}, "search": ["the learned potential PET-MAD, with D3's dispersion, relaxed 32 placings, and has a work of separation of 1.58 J/m² for this one", "In₆WO₁₂ ends, before relaxing and in one cell of its face, in InO, InO at 0.7 Å, InO₃ at 1.3 Å, O at 1.6 Å", "InGaZnO₄ ends, before relaxing and in one cell of its face, in InGaZnO₄, InGaZnO₄ at 1.7 Å"], "other_endings": [], "bonding": "shortest distance across 1.87 Å (Ga–O, the film's atom first); contacts within 1.17 times their covalent radii and 0.7 Å of both atoms' shortest: Ga–O 2.0 per nm² at 1.87–1.93 Å, O–In 6.1 per nm² at 2.06–2.38 Å, In–O 2.0 per nm² at 2.13–2.14 Å, Zn–O 1.0 per nm² at 2.14 Å", "structure": {"cell_A": [[4.276, 7.861, 0.0], [-8.207, 7.861, 0.0], [0.0, 0.0, 50.4]], "symbols": "In O O In O O In O O W O O In O O In O O In In O O In O O In O O W O O In O O In O O In In O O In O O In O O W O O In O O In O O In In O O In O O In O O W O O In O O In O O In In O O In O O In O O W O O In O O In O O In In O O In O O In O O W O O In O O In O O In In O O In O O In O O W O O In O O In O O In In O O In O O In O O W O O In O O In O O In Zn In Ga O O O O Zn In Ga O O O O Zn In Ga O O O O Zn In Ga O O O O Zn In Ga O O O O Zn In Ga O O O O Zn In Ga O O O O Zn In Ga O O O O Zn In Ga O O O O Zn In Ga O O O O Zn In Ga O O O O Zn In Ga O O O O Zn In Ga O O O O Zn In Ga O O O O Zn In Ga O O O O Zn In Ga O O O O Zn In Ga O O O O Zn In Ga O O O O Zn In Ga O O O O Zn In Ga O O O O Zn In Ga O O O O Zn In Ga O O O O", "substrate_atoms": 152, "positions_from_the_learned_potential_A": [[-4.38, 8.88, 7.43], [1.07, 6.94, 7.15], [-3.41, 10.68, 7.57], [-0.83, 7.38, 7.99], [-6.3, 9.4, 7.9], [-3.7, 13.33, 7.99], [2.42, 5.69, 8.3], [3.37, 7.83, 8.29], [0.69, 4.39, 8.41], [-2.91, 11.76, 8.97], [-4.9, 11.69, 9.59], [-7.09, 7.92, 10.06], [-6.29, 10.03, 9.92], [-0.35, 2.43, 10.02], [2.12, 6.32, 10.26], [-2.88, 8.17, 10.52], [-0.8, 4.95, 10.67], [-4.77, 8.83, 11.04], [0.29, 6.83, 11.35], [-5.13, 12.78, 11.55], [-6.37, 10.9, 11.84], [-4.3, 14.71, 12.24], [-0.04, 3.64, 12.49], [1.15, 5.54, 12.71], [-2.6, 9.42, 12.9], [-4.88, 9.67, 12.98], [-4.04, 11.76, 12.99], [-6.41, 8.09, 13.18], [-1.97, 7.86, 13.84], [2.48, 7.63, 14.5], [0.11, 3.96, 14.69], [0.95, 6.05, 14.7], [-1.33, 6.31, 14.78], [-5.08, 10.18, 14.97], [-3.89, 12.08, 15.19], [0.37, 1.01, 15.44], [2.45, 4.84, 15.82], [1.27, 2.93, 16.05], [-4.22, 8.86, 16.38], [0.85, 6.95, 16.6], [-3.31, 10.78, 16.99], [-1.02, 7.57, 17.24], [-6.07, 9.47, 17.45], [-3.59, 13.35, 17.65], [2.34, 5.74, 17.72], [3.19, 7.83, 17.74], [0.81, 4.16, 17.93], [-2.95, 11.79, 18.59], [-4.74, 11.56, 19.25], [-7.12, 7.89, 19.44], [-6.27, 9.98, 19.45], [-0.34, 2.38, 19.53], [2.14, 6.25, 19.72], [-2.91, 8.15, 19.94], [-0.62, 4.94, 20.18], [-4.77, 8.75, 20.61], [0.27, 6.86, 20.82], [-5.25, 12.77, 21.14], [-6.39, 10.84, 21.38], [-4.28, 14.7, 21.71], [-0.07, 3.64, 21.93], [1.15, 5.53, 22.19], [-2.52, 9.41, 22.41], [-4.91, 9.6, 22.53], [-4.1, 11.63, 22.48], [-6.35, 8.02, 22.83], [4.15, 7.76, 23.37], [2.48, 7.51, 24.0], [0.04, 4.07, 24.1], [0.82, 6.2, 24.16], [-1.33, 6.33, 24.33], [-5.02, 9.94, 24.67], [-3.84, 11.86, 24.65], [0.2, 1.15, 24.91], [2.51, 4.84, 25.03], [1.35, 2.9, 25.13], [1.86, 8.88, 7.43], [-5.17, 6.94, 7.15], [-1.45, 2.82, 7.57], [-7.07, 7.38, 7.99], [-0.05, 9.4, 7.9], [-1.73, 5.46, 7.99], [-3.83, 5.69, 8.3], [-2.87, 7.83, 8.29], [-1.27, 12.25, 8.41], [-0.94, 3.9, 8.97], [-2.93, 3.83, 9.59], [-0.85, 7.92, 10.06], [-0.05, 10.03, 9.92], [-2.32, 10.29, 10.02], [-4.12, 6.32, 10.26], [3.36, 8.17, 10.52], [-2.77, 12.81, 10.67], [1.48, 8.83, 11.04], [-5.95, 6.83, 11.35], [-3.16, 4.92, 11.55], [-0.13, 10.9, 11.84], [-2.33, 6.85, 12.24], [-2.01, 11.5, 12.49], [-5.09, 5.54, 12.71], [-0.64, 1.55, 12.9], [1.36, 9.67, 12.98], [-2.07, 3.9, 12.99], [-0.17, 8.09, 13.18], [-0.0, 0.0, 13.84], [-3.76, 7.63, 14.5], [-1.86, 11.82, 14.69], [-5.29, 6.05, 14.7], [-3.29, 14.17, 14.78], [1.16, 10.18, 14.97], [-1.93, 4.22, 15.19], [-1.6, 8.87, 15.44], [-3.8, 4.84, 15.82], [-0.69, 10.79, 16.05], [2.02, 8.86, 16.38], [-5.39, 6.95, 16.6], [-1.35, 2.92, 16.99], [-7.26, 7.57, 17.24], [0.17, 9.47, 17.45], [-1.62, 5.48, 17.65], [-3.9, 5.74, 17.72], [-3.05, 7.83, 17.74], [-1.15, 12.02, 17.93], [-0.98, 3.93, 18.59], [-2.78, 3.7, 19.25], [-0.88, 7.89, 19.44], [-0.03, 9.98, 19.45], [-2.31, 10.24, 19.53], [-4.1, 6.25, 19.72], [3.33, 8.15, 19.94], [-2.61, 12.81, 20.19], [1.45, 8.76, 20.53], [-5.96, 6.87, 20.8], [-3.27, 4.93, 21.11], [-0.14, 10.86, 21.39], [-2.23, 6.85, 21.73], [-2.05, 11.53, 21.89], [-5.09, 5.56, 22.16], [-0.6, 1.48, 22.31], [1.45, 9.6, 22.44], [-2.1, 3.87, 22.43], [-0.06, 8.02, 22.78], [-2.02, 7.84, 23.35], [-3.7, 7.58, 23.91], [-1.89, 11.87, 24.04], [-5.45, 6.34, 24.09], [-3.35, 14.11, 24.18], [1.53, 10.07, 24.49], [-2.0, 4.28, 24.59], [-1.47, 8.97, 24.91], [-3.95, 4.98, 25.06], [-0.37, 10.74, 24.76], [-0.57, 4.39, 42.88], [-1.28, 12.64, 43.0], [-1.8, 9.56, 42.99], [-2.94, 11.03, 43.12], [-2.83, 8.05, 43.23], [-0.36, 10.75, 43.25], [-1.73, 2.93, 43.12], [-2.66, 6.79, 41.62], [1.03, 10.95, 41.56], [0.32, 7.41, 41.5], [-1.03, 8.72, 41.44], [-0.91, 5.84, 41.62], [-2.51, 12.83, 41.27], [-3.88, 5.18, 41.58], [-0.62, 4.85, 39.83], [-5.25, 5.15, 39.83], [-1.68, 9.37, 39.82], [-3.13, 10.59, 39.85], [-2.98, 7.81, 39.89], [-0.4, 10.87, 39.85], [-1.84, 3.31, 39.85], [-2.69, 6.8, 38.2], [-3.26, 3.14, 38.2], [0.38, 7.4, 38.2], [-1.0, 8.7, 38.2], [-0.92, 5.91, 38.2], [-2.43, 12.8, 38.2], [-3.9, 5.24, 38.2], [-0.64, 4.84, 36.54], [-5.31, 5.1, 36.54], [-1.67, 9.36, 36.54], [-3.05, 10.66, 36.54], [-2.97, 7.88, 36.54], [-0.38, 10.84, 36.54], [-1.85, 3.28, 36.54], [-2.69, 6.8, 34.88], [-3.26, 3.14, 34.88], [0.38, 7.4, 34.88], [-1.0, 8.7, 34.88], [-0.92, 5.91, 34.88], [-2.43, 12.8, 34.88], [-3.9, 5.24, 34.88], [-0.64, 4.84, 33.23], [-5.31, 5.1, 33.23], [-1.67, 9.36, 33.23], [-3.05, 10.66, 33.23], [-2.97, 7.88, 33.23], [-0.38, 10.84, 33.23], [-1.85, 3.28, 33.23], [-2.69, 6.8, 31.57], [-3.26, 3.14, 31.57], [0.38, 7.4, 31.57], [-1.0, 8.7, 31.57], [-0.92, 5.91, 31.57], [-2.43, 12.8, 31.57], [-3.9, 5.24, 31.57], [-0.7, 4.77, 30.02], [-1.06, 12.94, 29.95], [-1.69, 9.38, 29.94], [-3.08, 10.71, 29.88], [-3.03, 7.93, 30.02], [-0.39, 10.84, 29.95], [-1.85, 3.18, 29.9], [-2.75, 6.88, 28.37], [1.01, 10.92, 28.25], [0.31, 7.42, 28.2], [-1.05, 8.71, 28.3], [-1.01, 5.98, 28.51], [-2.42, 12.85, 28.25], [-3.79, 5.19, 28.45], [-0.54, 4.8, 27.13], [-5.1, 5.16, 26.84], [-1.98, 9.34, 26.71], [-3.22, 10.84, 26.52], [-3.15, 7.94, 26.85], [-0.6, 10.84, 26.84], [-1.77, 3.39, 26.66], [-4.67, 8.32, 42.88], [2.83, 8.71, 43.0], [2.31, 5.63, 42.99], [1.16, 7.1, 43.12], [1.27, 4.12, 43.23], [-4.47, 14.68, 43.25], [-5.83, 6.86, 43.12], [1.45, 2.86, 41.62], [-3.08, 14.88, 41.56], [-3.78, 11.34, 41.5], [-5.13, 12.65, 41.44], [-5.02, 9.77, 41.62], [1.6, 8.9, 41.27], [0.22, 1.25, 41.58], [-4.72, 8.78, 39.83], [-1.15, 1.22, 39.83], [2.43, 5.44, 39.82], [0.97, 6.66, 39.85], [1.13, 3.88, 39.89], [3.7, 6.94, 39.85], [-5.95, 7.24, 39.85], [1.41, 2.87, 38.2], [-7.36, 7.07, 38.2], [-3.72, 11.33, 38.2], [-5.11, 12.63, 38.2], [-5.03, 9.84, 38.2], [1.67, 8.87, 38.2], [0.2, 1.31, 38.2], [-4.74, 8.77, 36.54], [-1.2, 1.17, 36.54], [2.43, 5.43, 36.54], [1.05, 6.73, 36.54], [1.13, 3.95, 36.54], [3.72, 6.91, 36.54], [-5.95, 7.21, 36.54], [1.41, 2.87, 34.88], [-7.36, 7.07, 34.88], [-3.72, 11.33, 34.88], [-5.11, 12.63, 34.88], [-5.03, 9.84, 34.88], [1.67, 8.87, 34.88], [0.2, 1.31, 34.88], [-4.74, 8.77, 33.23], [-1.2, 1.17, 33.23], [2.43, 5.43, 33.23], [1.05, 6.73, 33.23], [1.13, 3.95, 33.23], [3.72, 6.91, 33.23], [-5.95, 7.21, 33.23], [1.41, 2.87, 31.57], [-7.36, 7.07, 31.57], [-3.72, 11.33, 31.57], [-5.11, 12.63, 31.57], [-5.03, 9.84, 31.57], [1.67, 8.87, 31.57], [0.2, 1.31, 31.57], [-4.79, 8.77, 29.89], [3.03, 8.93, 29.87], [2.43, 5.47, 29.95], [1.09, 6.83, 29.88], [1.09, 3.99, 29.99], [3.75, 6.9, 29.94], [-5.99, 7.2, 29.84], [1.4, 2.73, 28.51], [-3.13, 14.9, 28.11], [-3.77, 11.33, 28.22], [-5.1, 12.64, 28.34], [-5.07, 9.78, 28.2], [1.63, 8.86, 28.09], [0.15, 1.26, 28.22], [-4.81, 8.74, 26.41], [3.01, 9.04, 26.44], [2.33, 5.51, 26.76], [0.71, 6.48, 26.55], [1.09, 3.82, 26.95], [3.45, 6.99, 26.8], [-5.87, 7.02, 26.28]], "relaxed_positions_A": [[-4.38, 8.88, 7.43], [1.07, 6.94, 7.15], [-3.41, 10.68, 7.57], [-0.83, 7.38, 7.99], [-6.3, 9.4, 7.9], [-3.7, 13.33, 7.99], [2.42, 5.69, 8.3], [3.37, 7.83, 8.29], [0.69, 4.39, 8.41], [-2.91, 11.76, 8.97], [-4.9, 11.69, 9.59], [-7.09, 7.92, 10.06], [-6.29, 10.03, 9.92], [-0.35, 2.43, 10.02], [2.12, 6.32, 10.26], [-2.88, 8.17, 10.52], [-0.8, 4.95, 10.67], [-4.77, 8.83, 11.04], [0.29, 6.83, 11.35], [-5.13, 12.78, 11.55], [-6.37, 10.9, 11.84], [-4.3, 14.71, 12.24], [-0.04, 3.64, 12.49], [1.15, 5.54, 12.71], [-2.6, 9.42, 12.9], [-4.88, 9.67, 12.98], [-4.04, 11.76, 12.99], [-6.41, 8.09, 13.18], [-1.97, 7.86, 13.84], [2.48, 7.63, 14.5], [0.11, 3.96, 14.69], [0.95, 6.05, 14.7], [-1.33, 6.31, 14.78], [-5.08, 10.18, 14.97], [-3.89, 12.08, 15.19], [0.37, 1.01, 15.44], [2.45, 4.84, 15.82], [1.27, 2.93, 16.05], [-4.22, 8.86, 16.38], [0.85, 6.95, 16.6], [-3.31, 10.78, 16.99], [-1.02, 7.57, 17.24], [-6.07, 9.47, 17.45], [-3.59, 13.35, 17.65], [2.34, 5.74, 17.72], [3.19, 7.83, 17.74], [0.81, 4.16, 17.93], [-2.95, 11.79, 18.59], [-4.74, 11.56, 19.25], [-7.12, 7.89, 19.44], [-6.27, 9.98, 19.45], [-0.34, 2.38, 19.53], [2.14, 6.25, 19.72], [-2.91, 8.15, 19.94], [-0.61, 4.93, 20.17], [-4.78, 8.76, 20.6], [0.26, 6.86, 20.82], [-5.25, 12.77, 21.14], [-6.39, 10.84, 21.38], [-4.26, 14.7, 21.69], [-0.06, 3.63, 21.93], [1.15, 5.52, 22.19], [-2.54, 9.4, 22.38], [-4.9, 9.6, 22.53], [-4.09, 11.64, 22.47], [-6.35, 8.02, 22.82], [4.16, 7.76, 23.36], [2.49, 7.5, 23.97], [0.04, 4.05, 24.1], [0.82, 6.19, 24.17], [-1.33, 6.32, 24.32], [-5.01, 9.93, 24.66], [-3.84, 11.86, 24.65], [0.21, 1.14, 24.89], [2.51, 4.84, 25.02], [1.36, 2.89, 25.13], [1.86, 8.88, 7.43], [-5.17, 6.94, 7.15], [-1.45, 2.82, 7.57], [-7.07, 7.38, 7.99], [-0.05, 9.4, 7.9], [-1.73, 5.46, 7.99], [-3.83, 5.69, 8.3], [-2.87, 7.83, 8.29], [-1.27, 12.25, 8.41], [-0.94, 3.9, 8.97], [-2.93, 3.83, 9.59], [-0.85, 7.92, 10.06], [-0.05, 10.03, 9.92], [-2.32, 10.29, 10.02], [-4.12, 6.32, 10.26], [3.36, 8.17, 10.52], [-2.77, 12.81, 10.67], [1.48, 8.83, 11.04], [-5.95, 6.83, 11.35], [-3.16, 4.92, 11.55], [-0.13, 10.9, 11.84], [-2.33, 6.85, 12.24], [-2.01, 11.5, 12.49], [-5.09, 5.54, 12.71], [-0.64, 1.55, 12.9], [1.36, 9.67, 12.98], [-2.07, 3.9, 12.99], [-0.17, 8.09, 13.18], [0.0, 0.0, 13.84], [-3.76, 7.63, 14.5], [-1.86, 11.82, 14.69], [-5.29, 6.05, 14.7], [-3.29, 14.17, 14.78], [1.16, 10.18, 14.97], [-1.93, 4.22, 15.19], [-1.6, 8.87, 15.44], [-3.8, 4.84, 15.82], [-0.69, 10.79, 16.05], [2.02, 8.86, 16.38], [-5.39, 6.95, 16.6], [-1.35, 2.92, 16.99], [-7.26, 7.57, 17.24], [0.17, 9.47, 17.45], [-1.62, 5.48, 17.65], [-3.9, 5.74, 17.72], [-3.05, 7.83, 17.74], [-1.15, 12.02, 17.93], [-0.98, 3.93, 18.59], [-2.78, 3.7, 19.25], [-0.88, 7.89, 19.44], [-0.03, 9.98, 19.45], [-2.31, 10.24, 19.53], [-4.1, 6.25, 19.72], [3.33, 8.15, 19.94], [-2.59, 12.8, 20.19], [1.45, 8.76, 20.52], [-5.97, 6.87, 20.8], [-3.27, 4.94, 21.12], [-0.14, 10.85, 21.39], [-2.21, 6.85, 21.71], [-2.04, 11.52, 21.89], [-5.09, 5.56, 22.16], [-0.6, 1.48, 22.28], [1.46, 9.59, 22.43], [-2.1, 3.87, 22.43], [-0.06, 8.02, 22.76], [-2.01, 7.85, 23.35], [-3.69, 7.56, 23.9], [-1.89, 11.86, 24.03], [-5.45, 6.33, 24.09], [-3.35, 14.09, 24.16], [1.54, 10.04, 24.48], [-2.0, 4.28, 24.59], [-1.47, 8.97, 24.89], [-3.95, 4.96, 25.05], [-0.36, 10.72, 24.74], [-0.57, 4.39, 42.87], [-1.27, 12.64, 42.99], [-1.79, 9.56, 42.99], [-2.94, 11.03, 43.11], [-2.83, 8.05, 43.23], [-0.36, 10.75, 43.25], [-1.72, 2.93, 43.11], [-2.65, 6.79, 41.61], [1.03, 10.95, 41.56], [0.32, 7.41, 41.49], [-1.02, 8.72, 41.44], [-0.91, 5.84, 41.61], [-2.5, 12.83, 41.26], [-3.88, 5.18, 41.57], [-0.61, 4.85, 39.83], [-5.25, 5.15, 39.82], [-1.67, 9.37, 39.82], [-3.13, 10.59, 39.84], [-2.97, 7.81, 39.89], [-0.4, 10.87, 39.84], [-1.84, 3.31, 39.84], [-2.69, 6.8, 38.19], [-3.25, 3.14, 38.19], [0.39, 7.4, 38.19], [-1.0, 8.7, 38.19], [-0.92, 5.91, 38.19], [-2.43, 12.8, 38.19], [-3.9, 5.24, 38.19], [-0.63, 4.84, 36.54], [-5.3, 5.1, 36.54], [-1.67, 9.36, 36.54], [-3.05, 10.66, 36.54], [-2.97, 7.88, 36.54], [-0.38, 10.84, 36.54], [-1.85, 3.28, 36.54], [-2.69, 6.8, 34.88], [-3.25, 3.14, 34.88], [0.39, 7.4, 34.88], [-1.0, 8.7, 34.88], [-0.92, 5.91, 34.88], [-2.43, 12.8, 34.88], [-3.9, 5.24, 34.88], [-0.63, 4.84, 33.22], [-5.3, 5.1, 33.22], [-1.67, 9.36, 33.22], [-3.05, 10.66, 33.22], [-2.97, 7.88, 33.22], [-0.38, 10.84, 33.22], [-1.85, 3.28, 33.22], [-2.69, 6.8, 31.57], [-3.25, 3.14, 31.57], [0.39, 7.4, 31.57], [-1.0, 8.7, 31.57], [-0.92, 5.91, 31.57], [-2.43, 12.8, 31.57], [-3.9, 5.24, 31.57], [-0.7, 4.77, 30.02], [-1.05, 12.95, 29.95], [-1.69, 9.38, 29.93], [-3.07, 10.71, 29.88], [-3.02, 7.93, 30.01], [-0.39, 10.84, 29.94], [-1.84, 3.18, 29.89], [-2.75, 6.87, 28.36], [1.02, 10.91, 28.25], [0.32, 7.41, 28.19], [-1.04, 8.71, 28.3], [-1.0, 5.98, 28.49], [-2.41, 12.85, 28.24], [-3.79, 5.19, 28.42], [-0.53, 4.77, 27.13], [-5.11, 5.14, 26.83], [-1.97, 9.35, 26.71], [-3.21, 10.86, 26.51], [-3.14, 7.95, 26.84], [-0.59, 10.82, 26.82], [-1.76, 3.37, 26.64], [-4.67, 8.32, 42.87], [2.83, 8.71, 42.99], [2.31, 5.63, 42.99], [1.16, 7.1, 43.11], [1.27, 4.12, 43.23], [-4.47, 14.68, 43.25], [-5.83, 6.86, 43.11], [1.45, 2.86, 41.61], [-3.07, 14.88, 41.56], [-3.78, 11.34, 41.49], [-5.13, 12.65, 41.44], [-5.01, 9.77, 41.61], [1.6, 8.9, 41.26], [0.23, 1.25, 41.57], [-4.72, 8.78, 39.83], [-1.14, 1.22, 39.82], [2.43, 5.44, 39.82], [0.98, 6.66, 39.84], [1.13, 3.88, 39.89], [3.71, 6.94, 39.84], [-5.94, 7.24, 39.84], [1.42, 2.87, 38.19], [-7.36, 7.07, 38.19], [-3.72, 11.33, 38.19], [-5.1, 12.63, 38.19], [-5.02, 9.84, 38.19], [1.68, 8.87, 38.19], [0.21, 1.31, 38.19], [-4.74, 8.77, 36.54], [-1.2, 1.17, 36.54], [2.44, 5.43, 36.54], [1.05, 6.73, 36.54], [1.13, 3.95, 36.54], [3.73, 6.91, 36.54], [-5.95, 7.21, 36.54], [1.42, 2.87, 34.88], [-7.36, 7.07, 34.88], [-3.72, 11.33, 34.88], [-5.1, 12.63, 34.88], [-5.02, 9.84, 34.88], [1.68, 8.87, 34.88], [0.21, 1.31, 34.88], [-4.74, 8.77, 33.22], [-1.2, 1.17, 33.22], [2.44, 5.43, 33.22], [1.05, 6.73, 33.22], [1.13, 3.95, 33.22], [3.73, 6.91, 33.22], [-5.95, 7.21, 33.22], [1.42, 2.87, 31.57], [-7.36, 7.07, 31.57], [-3.72, 11.33, 31.57], [-5.1, 12.63, 31.57], [-5.02, 9.84, 31.57], [1.68, 8.87, 31.57], [0.21, 1.31, 31.57], [-4.79, 8.76, 29.89], [3.04, 8.93, 29.87], [2.43, 5.47, 29.94], [1.1, 6.83, 29.88], [1.1, 3.99, 29.98], [3.75, 6.9, 29.93], [-5.98, 7.2, 29.83], [1.41, 2.72, 28.52], [-3.13, 14.89, 28.12], [-3.77, 11.33, 28.22], [-5.09, 12.65, 28.34], [-5.06, 9.78, 28.18], [1.63, 8.86, 28.08], [0.16, 1.26, 28.2], [-4.82, 8.72, 26.41], [3.02, 9.02, 26.45], [2.34, 5.51, 26.76], [0.72, 6.49, 26.53], [1.12, 3.82, 26.95], [3.47, 6.98, 26.78], [-5.86, 7.01, 26.25]], "largest_force_eV_per_A": 0.03}, "run_times": ["structure search with the learned potential PET-MAD and D3 (306 atoms): 872 s on 16 vCPUs (AMD EPYC).", "r²SCAN+rVV10 potentials and edges of a bulk crystal in our DFT code, 2 runs (7 to 19 atoms): 7 to 9 s each on 16 vCPUs (AMD EPYC, Intel Xeon).", "HSE06 band edges of a bulk crystal in our DFT code (19 atoms): 12 s on 60 vCPUs (AMD EPYC).", "HSE06 band edges of a bulk crystal in our DFT code (7 atoms): 10 s on 16 vCPUs (AMD EPYC).", "r²SCAN+rVV10 relaxation of a slab in our DFT code, 3 runs (152 to 306 atoms): 106 to 1,225 s each on 16 vCPUs (Intel Xeon).", "r²SCAN+rVV10 single point of a slab in our DFT code (306 atoms): 512 s on 60 vCPUs (Intel Xeon).", "r²SCAN+rVV10 single point of a slab in our DFT code, 2 runs (152 to 154 atoms): 99 to 195 s each on 16 vCPUs (AMD EPYC, Intel Xeon)."]}